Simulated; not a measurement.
{"reaction": "SnCl4 + SiF2 → Sn(SiClF2)Cl3", "what": "Insertion in the gas: SiF2 inserts into the Sn–Cl bond.", "about": "One reaction of two uncharged molecules in the gas. The first is a precursor for atomic layer or chemical vapour deposition, a fragment of one or the product of its earlier exchanges, and the other a co-reactant, etchant, by-product or radical that it may meet. Such reactions run where doses overlap, and are only analogues of those on a surface. The reaction was listed by rule, so the same pair may react faster in another way, and its molecules may never have been made. Each is taken as a monomer, though some, such as BH3 and many of Al's, dimerise. Formulas show which atoms are joined, and no multiple bonds.", "method": {"program": "PySCF 2.15.1, in Gaussian basis sets with density fitting. Elements beyond Kr have scalar-relativistic core potentials, and lighter ones no relativity.", "search": "The learned potential OrbMol-v2 searched each molecule's shapes, conformers and spins. It sought the path from random guesses with the bonds half made, and by drawing the free molecules together, and followed each saddle down on both sides. Isomers of one complex are taken to interconvert freely.", "structures": "The lowest few forms of each molecule and the lowest path's saddles were relaxed in ωB97X-D3(BJ), in def2-TZVP with def2-SVP on C and H. So were that path's intermediates, and the reactants' complex and the deepest one where the potential binds them by over 34 kJ/mol, in one whole spin. That functional also gave the harmonic vibrations (by finite differences), the dipoles, the Mayer bond orders and the Hirshfeld charges, whose free atoms are spherical, spin-restricted Hartree–Fock ones.", "energies": "Single points on those structures in def2-TZVPD, with no counterpoise correction. ωB97M-V is the main method, and each molecule has the spin that is lowest in it. Open shells are unrestricted, and so is a singlet saddle, pair's complex or molecule with a partly filled d shell, where ωB97X-D3(BJ) finds that lower. Those states were tested for stability only in that functional, from which the others start. The d⁰ molecules of Cr, Ru and Os were tested too, unless a doubt says otherwise, but are taken as open shells only where all four functionals prefer that by 8 kJ/mol or more, since exact exchange favours it. Other singlet molecules are restricted and untested. r²SCAN has no exact exchange, and usually puts barriers too low. Spin–orbit coupling is left out, but for the levels of free O, OH and halogen atoms, which are from separate first-order PBE0 runs in our DFT code.", "CCSD(T)": "On restricted Hartree–Fock orbitals with a frozen core, in def2-TZVPP, plus MP2's change on going to def2-QZVPP. It isn't extrapolated to a complete basis. Transition metals' outer s and p shells, and the d shells of Ga to Br and In to I, are correlated in these valence bases with no counterpoise correction, which overbinds their saddles and complexes (by up to 26 kJ/mol, or 39%, in a few tests in MP2).", "thermal_terms": "Ideal gases at 1 bar, of rigid rotors with unscaled harmonic vibrations, each in one conformer. The entropy of modes under about 100 cm⁻¹ is damped by Grimme's formula. All the methods share these terms.", "rates": "Transition-state theory from the free reactants over each saddle, with Eckart's tunnelling. That is in series with their meeting, as hard spheres 5 Å across, and with the products' parting, by detailed balance with such a meeting (or for a single product, with its falling apart at kT/h). They're forward rates, in the limit of high pressure, with any complex in a steady state. An error of 10 kJ/mol changes one eightfold at 300 °C. The shared entropies' error can be tenfold too, and isn't in the spread."}, "known_errors": ["Against measurements on small molecules, ωB97M-V missed three of our five marks. Its reaction enthalpies are off by 7 kJ/mol on average (8%) in 27 cases with no transition metal, which passed, and by 20 (24%) in 14 with one, which missed. Its 16 rates of abstraction are off threefold on average, which passed. Its 12 other rates are off twentyfold, and their changes between like cases by 106%, which missed. The worst are its only two of transition metals: Ti(NMe2)4 with NH3 is ten million times too slow, for no known reason, and Fe(CO)4 with H2, which changes spin, 20,000 times too fast. Its 20 activation energies are off by 7 kJ/mol (42%), which missed. In that order CCSD(T), which lacks that Ti case, is off by 6%, 16%, elevenfold, eightfold and 21%. Four more cases have no calculated rate. Nearly all the rates are of silanes and germanes, and none is of Mo, W, Ru, Rh or Ir, nor of an exchange between centres, a silylation, an addition to an oxo or a transfer of O.", "In 47 random cases with a rate, most of them small, a separate search from other random starts gave one over ten times higher in 1 (2%), by 300,000 times, and over ten times lower in 2.", "DFT refines only the potential's lowest saddle for a stage, unless that fails. "], "molecules": {"SnCl4": {"spin": "singlet", "reacting_bonds": ["Sn–Cl 2.28 Å, order 1.04"], "charges_e": ["Sn +0.56"], "dipole_D": 0.02, "symmetry_number": 12}, "SiF2": {"spin": "singlet", "dipole_D": 1.09, "symmetry_number": 2}, "Sn(SiClF2)Cl3": {"spin": "singlet", "reacting_bonds": ["Sn–Si 2.53 Å, order 0.85", "Si–Cl 2.01 Å, order 1.27"], "charges_e": ["Sn +0.45", "Si +0.43"], "dipole_D": 1.81, "symmetry_number": 1}}, "the_parted_bond_in_the_product": "Sn–Cl 3.72 Å, order 0.04", "reaction_enthalpy_at_298_K_kJ_mol": {"ωB97M-V": -159.9, "PW6B95-D3(BJ)": -171.0, "PBE0-D3(BJ)": -186.3, "r²SCAN-D4": -192.8, "CCSD(T)": -169.0, "range": "32.9 kJ/mol, 19% of their mean size", "signs": "agree"}, "of_which_zero_point_kJ_mol": 7.6, "reaction_entropy_at_298_K_J_mol_K": -150.0, "ωB97M-V_reaction_free_energy_at_1_bar_kJ_mol": {"100 °C": -103.0, "200 °C": -86.9, "300 °C": -70.8, "400 °C": -54.7}, "paths": [{"whole_spin": "singlet", "tries": 192, "path": "The lowest found. A lower one may exist.", "stages": [{"saddle_between": "the reactants' complex and the product, by descents in DFT", "imaginary_mode_cm-1": "148i", "enthalpy_over_the_free_reactants_at_298_K_kJ_mol": {"ωB97M-V": 15.5, "PW6B95-D3(BJ)": 3.8, "PBE0-D3(BJ)": -5.6, "r²SCAN-D4": -11.4, "CCSD(T)": 14.8, "range": "26.9 kJ/mol, 263% of their mean size", "signs": "differ"}, "of_which_zero_point_kJ_mol": 3.4, "entropy_at_298_K_J_mol_K": -154.6, "parting": ["Sn–Cl 2.41 Å, order 0.73"], "forming": ["Sn–Si 2.77 Å, order 0.58", "Si–Cl 2.63 Å, order 0.41"], "charge_on_the_first_reactants_atoms_e": -0.06, "structure_Å": "Sn 0.00 0.00 0.00; Cl -0.32 2.38 -0.02; Cl 2.02 0.03 -1.09; Cl 0.58 -0.93 2.01; Cl -1.29 -1.21 -1.46; F -2.33 1.84 2.53; Si -2.29 1.07 1.14; F -3.51 1.66 0.33"}]}], "rates": {"°C": [100, 200, 300, 400], "log10_rate_constant_cm3_per_molecule_and_s": {"ωB97M-V": [-16.7, -16.2, -15.8, -15.5], "PW6B95-D3(BJ)": [-15.1, -14.9, -14.7, -14.6], "PBE0-D3(BJ)": [-13.8, -13.9, -13.9, -13.9], "r²SCAN-D4": [-13.0, -13.2, -13.4, -13.4], "CCSD(T)": [-16.6, -16.1, -15.7, -15.5], "range": [3.7, 3.0, 2.4, 2.1]}, "ωB97M-V_log10_chance_per_collision": [-7.2, -6.7, -6.4, -6.1], "ωB97M-V_limited_at_300_°C_by": "a saddle", "ωB97M-V_tunnelling_factor_at_the_highest_saddle": [1.0, 1.0, 1.0, 1.0]}, "doubts": ["A single product has to lose its energy in collisions, so at a reactor's low pressure the rate can be far lower, or the product may fall apart in another way."], "run_times": ["search over shapes, conformers and spins, with the learned potential OrbMol-v2, 3 runs (3 to 8 atoms): 10 to 21 s each on 4 vCPUs (AMD EPYC, Intel Xeon).", "ωB97X-D3(BJ) relaxations and vibrations, and single points in four functionals, in PySCF, 2 runs (5 to 8 atoms): 148 to 406 s each on 8 vCPUs (AMD EPYC, Intel Xeon).", "ωB97X-D3(BJ) relaxations and vibrations, and single points in four functionals, in PySCF (3 atoms): 40 s on 4 vCPUs (AMD EPYC).", "search for a reaction's path, with the learned potential OrbMol-v2, 2 runs (8 atoms): 150 to 272 s each on 16 vCPUs (AMD EPYC).", "ωB97X-D3(BJ) saddle search and vibrations, and single points in four functionals, in PySCF (8 atoms): 2,088 s on 8 vCPUs (Intel Xeon).", "CCSD(T) in a triple-zeta basis, and MP2 in that and a quadruple-zeta one, in PySCF, 2 runs (8 atoms): 1,123 to 2,143 s each on 16 vCPUs (AMD EPYC).", "CCSD(T) in a triple-zeta basis, and MP2 in that and a quadruple-zeta one, in PySCF (5 atoms): 290 s on 8 vCPUs (AMD EPYC).", "CCSD(T) in a triple-zeta basis, and MP2 in that and a quadruple-zeta one, in PySCF (3 atoms): 43 s on 4 vCPUs (AMD EPYC)."]}